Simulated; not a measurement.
{"formula": "K6CaI8", "space_group": "Fm-3m", "property": "effective masses", "method": {"name": "r²SCAN+rVV10 without spin–orbit coupling or phonons, as the bare bands' conductivity masses, averaged over each edge's carriers at 300 K", "program": "The DFT code and BoltzTraP2 26.3.1", "known_error": "We have no test on bands as narrow as its holes', whose masses depend strongly on the functional, and whose real carriers often hop as small polarons, while in our tests the electrons' masses of 12 semiconductors were 8% off HSE06's."}, "notes": ["The distance to the next band is the least at one k-point, among the states within 0.1 eV of the edge.", "Spin–orbit coupling on its heavy atoms can change the masses markedly.", "Spin–orbit coupling splits a degenerate valence top, and in our tests on nine cubic crystals made the holes' density-of-states mass 1.8 times lighter.", "The remaining notes are on the crystal's structure and ground state.", "The gap of a halide in r²SCAN+rVV10 is typically 25 to 35% too narrow, by our tests.", "With spin–orbit coupling a gap in r²SCAN+rVV10 is usually too narrow, so it needn't be nearer the real one than the gap without."], "values": {"electron_mass_mₑ": 0.36, "electron_density_of_states_mass_mₑ": 0.35, "effective_density_of_conduction_states_at_300_K_per_cm3": 5.1e+18, "conduction_bottom_at": "Γ", "distance_to_the_next_conduction_band_eV": 0.28, "hole_mass_mₑ": 3.3, "hole_density_of_states_mass_mₑ": 6.0, "effective_density_of_valence_states_at_300_K_per_cm3": 3.7e+20, "valence_top_at": "Γ", "distance_to_the_next_valence_band_eV": 0.0}, "structure": {"cell": {"a": 13.918}, "sites": [["K", "24d", 0, 0.25, 0.25], ["Ca", "4a", 0, 0, 0], ["I", "8c", 0.25, 0.25, 0.25], ["I", "24e", 0.2274, 0, 0]], "relaxed_in": "r²SCAN+rVV10", "starting_structure": "a guess, made by putting other elements into another crystal's structure, and relaxing or resizing it with learned potentials"}, "ground_state": {"method": "r²SCAN+rVV10", "program": "dft", "energy_above_hull_meV_per_atom": 10, "magnetic_order": "none"}, "notes_on_the_results": {"notes": ["Three bands meet at the valence top, to within 5 meV."]}, "run_times": {"this_property": ["r²SCAN+rVV10 single point with band energies, 2 runs (15 atoms, 16 k-points): 14 s (bands at 2 k-points) and 29 s (bands at 10 k-points) on 4 vCPUs (Intel Xeon).", "r²SCAN+rVV10 single point with band energies, 4 runs (15 atoms, 16 k-points): from 21 s (bands at 44 k-points) to 63 s (bands at 320 k-points) on 16 vCPUs (Intel Xeon), summing to 2.7 min.", "BoltzTraP2, band interpolation and Boltzmann transport (15 atoms, 19 bands, 93 irreducible k-points): 10 s on 4 vCPUs (AMD EPYC).", "Together these used 47 vCPU-minutes."]}}